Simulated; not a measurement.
{"material": "R-3m CaCN₂(01-12) on Pnma CaTiO₃(010)", "family": "junctions of semiconductors and insulators", "design": {"substrate": "CaTiO3", "film": "CaCN2", "fit": 1}, "method": "One abrupt interface between two stoichiometric slabs in vacuum, at 0 K, with the film strained to the substrate. Indices are on the axes of each space group's standard setting. Each crystal was relaxed beforehand in r²SCAN+rVV10 in VASP. The learned potential PET-MAD ranked its faces and endings, and with D3 chose the arrangement, and but for magnetic metals and some other magnets set the film's thinning and inner displacements and each slab's far face, which DFT holds as they are. r²SCAN+rVV10 in our DFT code (PAW, 480 eV, dipole correction) relaxed up to 6 Å on each side of the interface, and the same atoms of each slab alone, for up to three pairs of endings. The values are those of the pair with the highest work of separation less the cost of its two cuts, which is the potential's less what the bare slabs gain in DFT. Band edges are those of the unstrained bulk crystals in HSE06, plus any spin–orbit shift from r²SCAN in VASP, lined up by the atoms' potentials in each slab's middle, and followed to the interface along any field there.", "check_against_measurements": {"summary": "The valence offsets were compared with published measurements on 103 pairs, whatever face was measured, and the conduction offsets on 40, many of them derived from measured gaps. They were 0.91 and 0.93 eV off (root mean square). Half of the valence offsets were within 0.38 eV, but 19 missed by over 1 eV, and the worst by 3.9 eV. Sorted afterwards, those with a face that is said to be made neutral by a partly filled plane, or with a warning of a field, did no better than predicting no change, and those with a gap of over 6 eV were about 1.2 eV off. The work and the dipole are unchecked. About a fifth of the library was added after this comparison: most of its magnets, ordered alloys and semimetals, every crystal of over 24 atoms, and those with Pr, Nd or a noble gas.", "properties": {"valence offset": {"bar": "missed, with a mean error in a change of 0.92 eV, against a bar of 0.35 and 1.76 for predicting no change", "least_change_taken_as_resolved": "0.95 eV"}, "conduction offset": {"bar": "missed, with a mean error in a change of 0.70 eV, against a bar of 0.35 and 1.42 for predicting no change", "least_change_taken_as_resolved": "0.95 eV"}}}, "known_limit": "Our DFT code often warns that a k-mesh, which is shifted off Γ, lacks the crystal's symmetry. For 107 bulk crystals with that warning, the HSE06 gaps were within 0.1 eV of VASP's. Its effect on the slabs is untested.", "warnings": ["Nothing tests how far the two crystals would react in time, or whether this interface could be grown. Other faces, endings or oxygen contents can give very different values."], "substrate": {"formula": "CaTiO3", "space_group": "Pnma", "lattice_lengths_A": [5.444, 7.62, 5.363], "face": "(010)", "cells_in_the_ending": 1, "outer_planes_before_relaxing": "O₂, Ti₂ at 0.3 Å, O₂ at 0.6 Å, Ca₂O₂ at 2.2 Å", "on_the_relaxed_bare_face": "each element's outermost atom lies at a depth of 0.0 Å for O, 0.4 Å for Ti and 2.0 Å for Ca", "hse06_gap_eV": 3.93, "r2scan_rvv10_gap_without_spin_orbit_coupling_eV": 2.82, "spin_orbit_coupling_included": false, "bare_ionisation_energy_eV": 7.66, "bare_electron_affinity_eV": 3.73}, "film": {"formula": "CaCN2", "space_group": "R-3m", "lattice_lengths_A": [3.667, 3.667, 14.834], "face": "(01-12)", "cells_in_the_ending": 1, "outer_planes_before_relaxing": "N, CaC at 0.5 Å, N at 1.0 Å, N at 2.9 Å", "on_the_relaxed_bare_face": "each element's outermost atom lies at a depth of 0.0 Å for N, 0.4 Å for C and 0.4 Å for Ca", "note": "The lattice lengths are the unstrained crystal's, and the bare levels the strained film's.", "hse06_gap_eV": 4.85, "r2scan_rvv10_gap_without_spin_orbit_coupling_eV": 3.92, "spin_orbit_coupling_included": false, "bare_ionisation_energy_eV": 5.46, "bare_electron_affinity_eV": 0.61}, "fit": "3 cells of CaCN₂(01-12) on 2 of CaTiO₃(010), with [01-1-1] along [001], in 58.4 Å² and 184 atoms; the film is strained by −0.3% and −1.0% in the plane and +1.6% along its normal", "values": {"valence_offset_eV": 1.09, "conduction_offset_eV": 2.02, "work_of_separation_J_per_m2": 1.16, "shortest_distance_across_A": 2.21, "interface_dipole_eV": -1.1, "alignment": "staggered (type II), with the lower conduction edge in CaTiO₃ and the higher valence edge in CaCN₂"}, "standard_errors": {}, "definitions": {"valence_offset_eV": "The film's valence edge less the substrate's.", "conduction_offset_eV": "The film's conduction edge less the substrate's.", "work_of_separation_J_per_m2": "The energy to part the interface into two relaxed slabs, with the film still strained.", "shortest_distance_across_A": "The shortest distance between an atom of the substrate and one of the film.", "interface_dipole_eV": "How far joining raises the film's levels against the substrate's, from where a common vacuum level puts them."}, "search": ["the learned potential PET-MAD, with D3's dispersion, relaxed 32 placings of 2 pairs of endings, and has a work of separation of 1.23 J/m² for this one", "CaTiO₃ ends, before relaxing and in one cell of its face, in O₂, Ti₂ at 0.3 Å, O₂ at 0.6 Å, Ca₂O₂ at 2.2 Å", "CaCN₂ ends, before relaxing and in one cell of its face, in N, CaC at 0.5 Å, N at 1.0 Å, N at 2.9 Å"], "other_endings": ["in the same DFT with CaTiO₃ ending in Ca₂O₂, O₂ at 1.6 Å, Ti₂ at 1.9 Å, O₂ at 2.2 Å, which ranks 0.34 J/m² behind: valence offset +0.52 eV, conduction offset +1.45 eV, dipole +0.73 eV and work of separation 0.82 J/m², with a bare ionisation energy of 5.26 eV for CaTiO₃ and Ca–O nearest across (its joined cell's furthest atom, of N, moved 0.64 Å)"], "bonding": "shortest distance across 2.21 Å (N–Ti, the film's atom first); contacts within 1.17 times their covalent radii and 0.7 Å of both atoms' shortest: N–Ti 5.1 per nm² at 2.21–2.22 Å, Ca–O 6.9 per nm² at 2.32–2.63 Å", "structure": {"cell_A": [[5.363, 0.0, 0.0], [0.0, 10.888, 0.0], [0.0, 0.0, 51.2]], "symbols": "Ca Ca O O O O Ti Ti O O Ca Ca O O O O Ti Ti O O Ca Ca O O O O Ti Ti O O Ca Ca O O O O Ti Ti O O Ca Ca O O O O Ti Ti O O Ca Ca O O O O Ti Ti O O Ca Ca O O O O Ti Ti O O Ca Ca O O O O Ti Ti O O Ca Ca O O O O Ti Ti O O Ca Ca O O O O Ti Ti O O N Ca C N N Ca C N N Ca C N N Ca C N N Ca C N N Ca C N N Ca C N N Ca C N N Ca C N N Ca C N N Ca C N N Ca C N N Ca C N N Ca C N N Ca C N N Ca C N N Ca C N N Ca C N N Ca C N N Ca C N N Ca C N", "substrate_atoms": 100, "positions_from_the_learned_potential_A": [[2.77, 0.26, 6.88], [5.28, 2.98, 6.88], [3.03, 2.59, 6.67], [5.02, 5.31, 6.67], [1.1, 1.6, 8.29], [1.59, 4.32, 8.29], [0.0, 0.05, 8.52], [2.68, 2.78, 8.52], [4.27, 3.81, 8.83], [3.78, 1.09, 8.84], [2.71, 5.23, 10.51], [5.34, 2.51, 10.51], [2.29, 2.82, 10.48], [0.4, 0.1, 10.48], [3.8, 1.14, 12.06], [4.24, 3.86, 12.06], [2.68, 2.72, 12.37], [0.0, 0.0, 12.37], [1.56, 4.3, 12.67], [1.12, 1.58, 12.67], [2.64, 0.22, 14.27], [0.04, 2.95, 14.27], [3.09, 2.62, 14.27], [4.95, 5.34, 14.27], [1.12, 1.58, 15.87], [1.56, 4.3, 15.87], [0.0, 0.0, 16.18], [2.68, 2.72, 16.18], [4.24, 3.86, 16.48], [3.8, 1.14, 16.48], [2.73, 5.22, 18.08], [5.32, 2.5, 18.08], [2.27, 2.82, 18.08], [0.41, 0.1, 18.08], [3.82, 1.16, 19.63], [4.25, 3.89, 19.65], [2.66, 2.67, 19.91], [5.35, 10.83, 19.98], [1.57, 4.3, 20.29], [1.14, 1.58, 20.26], [2.61, 0.11, 21.95], [0.07, 2.95, 21.85], [3.18, 2.55, 21.78], [4.94, 5.34, 21.89], [1.19, 1.49, 23.33], [1.5, 4.15, 23.33], [5.3, 0.19, 23.76], [2.73, 2.79, 23.5], [4.15, 3.78, 24.03], [3.77, 1.17, 24.07], [2.77, 5.7, 6.88], [5.28, 8.43, 6.88], [3.03, 8.03, 6.67], [5.02, 10.75, 6.67], [1.1, 7.04, 8.29], [1.59, 9.76, 8.29], [0.0, 5.5, 8.52], [2.68, 8.22, 8.52], [4.27, 9.26, 8.83], [3.78, 6.54, 8.84], [2.71, 10.67, 10.51], [5.34, 7.95, 10.51], [2.29, 8.27, 10.48], [0.4, 5.54, 10.48], [3.8, 6.59, 12.06], [4.24, 9.31, 12.06], [2.68, 8.17, 12.37], [0.0, 5.44, 12.37], [1.56, 9.75, 12.67], [1.12, 7.02, 12.67], [2.64, 5.67, 14.27], [0.04, 8.39, 14.27], [3.09, 8.07, 14.27], [4.95, 10.79, 14.27], [1.12, 7.02, 15.87], [1.56, 9.75, 15.87], [0.0, 5.44, 16.18], [2.68, 8.17, 16.18], [4.24, 9.31, 16.48], [3.8, 6.59, 16.48], [2.73, 10.66, 18.08], [5.32, 7.94, 18.08], [2.27, 8.27, 18.08], [0.41, 5.54, 18.08], [3.81, 6.61, 19.68], [4.23, 9.33, 19.66], [2.66, 8.13, 20.01], [5.36, 5.41, 19.99], [1.55, 9.75, 20.29], [1.13, 7.04, 20.32], [2.64, 5.71, 21.98], [0.07, 8.35, 22.07], [3.11, 8.11, 21.93], [4.93, 10.79, 21.89], [1.24, 6.86, 23.52], [1.49, 9.64, 23.53], [0.01, 5.49, 23.77], [2.73, 8.31, 23.85], [4.21, 9.38, 24.13], [3.93, 6.57, 24.12], [0.2, 8.09, 44.53], [1.66, 9.9, 44.06], [4.41, 8.08, 44.14], [3.24, 8.08, 43.72], [1.44, 9.9, 41.66], [3.0, 8.08, 41.22], [0.32, 9.9, 41.17], [4.56, 6.27, 40.67], [2.62, 8.04, 38.79], [4.21, 9.94, 38.24], [1.52, 8.12, 38.24], [0.43, 8.21, 37.69], [3.87, 9.85, 35.82], [0.09, 8.12, 35.27], [2.77, 9.94, 35.27], [1.68, 6.39, 34.73], [5.11, 8.04, 32.85], [1.34, 9.94, 32.31], [4.02, 8.12, 32.31], [2.92, 8.21, 31.76], [0.97, 10.01, 29.84], [2.49, 8.17, 29.43], [5.2, 9.97, 29.38], [4.05, 6.39, 28.92], [2.46, 8.2, 25.98], [4.02, 9.95, 26.45], [1.29, 8.18, 26.4], [0.19, 8.17, 26.87], [0.2, 4.46, 44.53], [1.66, 6.27, 44.06], [4.41, 4.45, 44.14], [3.24, 4.45, 43.72], [1.44, 6.27, 41.66], [3.0, 4.45, 41.22], [0.32, 6.27, 41.17], [4.56, 2.64, 40.67], [2.62, 4.41, 38.79], [4.21, 6.31, 38.24], [1.52, 4.49, 38.24], [0.43, 4.58, 37.69], [3.87, 6.22, 35.82], [0.09, 4.49, 35.27], [2.77, 6.31, 35.27], [1.68, 2.76, 34.73], [5.11, 4.41, 32.85], [1.34, 6.31, 32.31], [4.02, 4.49, 32.31], [2.92, 4.58, 31.76], [0.96, 6.31, 29.83], [2.62, 4.5, 29.33], [5.19, 6.36, 29.38], [4.26, 2.73, 28.73], [2.55, 4.44, 26.81], [3.99, 6.4, 26.46], [1.47, 4.69, 26.32], [0.36, 4.92, 25.85], [0.2, 0.83, 44.53], [1.66, 2.64, 44.06], [4.41, 0.82, 44.14], [3.24, 0.82, 43.72], [1.44, 2.64, 41.66], [3.0, 0.82, 41.22], [0.32, 2.64, 41.17], [4.56, 9.9, 40.67], [2.62, 0.78, 38.79], [4.21, 2.68, 38.24], [1.52, 0.86, 38.24], [0.43, 0.95, 37.69], [3.87, 2.59, 35.82], [0.09, 0.87, 35.27], [2.77, 2.68, 35.27], [1.68, 10.02, 34.73], [5.11, 0.78, 32.85], [1.34, 2.68, 32.31], [4.02, 0.86, 32.31], [2.92, 0.95, 31.76], [1.08, 2.72, 29.85], [2.63, 0.94, 29.34], [5.35, 2.72, 29.3], [4.06, 9.94, 28.91], [2.55, 0.98, 26.87], [4.3, 2.71, 26.2], [1.47, 0.78, 26.36], [0.35, 0.62, 25.87]], "relaxed_positions_A": [[2.77, 0.26, 6.88], [5.28, 2.98, 6.88], [3.03, 2.59, 6.67], [5.02, 5.31, 6.67], [1.1, 1.6, 8.29], [1.59, 4.32, 8.29], [0.0, 0.05, 8.52], [2.68, 2.78, 8.52], [4.27, 3.81, 8.83], [3.78, 1.09, 8.84], [2.71, 5.23, 10.51], [5.34, 2.51, 10.51], [2.29, 2.82, 10.48], [0.4, 0.1, 10.48], [3.8, 1.14, 12.06], [4.24, 3.86, 12.06], [2.68, 2.72, 12.37], [0.0, 0.0, 12.37], [1.56, 4.3, 12.67], [1.12, 1.58, 12.67], [2.64, 0.22, 14.27], [0.04, 2.95, 14.27], [3.09, 2.62, 14.27], [4.95, 5.34, 14.27], [1.12, 1.58, 15.87], [1.56, 4.3, 15.87], [0.0, 0.0, 16.18], [2.68, 2.72, 16.18], [4.24, 3.86, 16.48], [3.8, 1.14, 16.48], [2.73, 5.22, 18.08], [5.32, 2.5, 18.08], [2.27, 2.82, 18.08], [0.41, 0.1, 18.08], [3.82, 1.16, 19.63], [4.25, 3.89, 19.66], [2.66, 2.67, 19.92], [5.35, 10.84, 19.98], [1.57, 4.31, 20.3], [1.14, 1.58, 20.27], [2.61, 0.12, 21.96], [0.08, 2.96, 21.86], [3.18, 2.56, 21.8], [4.94, 5.34, 21.9], [1.2, 1.5, 23.35], [1.5, 4.16, 23.34], [5.31, 0.19, 23.76], [2.72, 2.79, 23.51], [4.17, 3.78, 24.03], [3.79, 1.18, 24.1], [2.77, 5.7, 6.88], [5.28, 8.43, 6.88], [3.03, 8.03, 6.67], [5.02, 10.75, 6.67], [1.1, 7.04, 8.29], [1.59, 9.76, 8.29], [0.0, 5.5, 8.52], [2.68, 8.22, 8.52], [4.27, 9.26, 8.83], [3.78, 6.54, 8.84], [2.71, 10.67, 10.51], [5.34, 7.95, 10.51], [2.29, 8.27, 10.48], [0.4, 5.54, 10.48], [3.8, 6.59, 12.06], [4.24, 9.31, 12.06], [2.68, 8.17, 12.37], [0.0, 5.44, 12.37], [1.56, 9.75, 12.67], [1.12, 7.02, 12.67], [2.64, 5.67, 14.27], [0.04, 8.39, 14.27], [3.09, 8.07, 14.27], [4.95, 10.79, 14.27], [1.12, 7.02, 15.87], [1.56, 9.75, 15.87], [0.0, 5.44, 16.18], [2.68, 8.17, 16.18], [4.24, 9.31, 16.48], [3.8, 6.59, 16.48], [2.73, 10.66, 18.08], [5.32, 7.94, 18.08], [2.27, 8.27, 18.08], [0.41, 5.54, 18.08], [3.81, 6.61, 19.69], [4.23, 9.34, 19.67], [2.67, 8.13, 20.0], [5.37, 5.41, 19.99], [1.55, 9.75, 20.3], [1.13, 7.04, 20.33], [2.64, 5.71, 21.98], [0.07, 8.36, 22.07], [3.1, 8.11, 21.94], [4.94, 10.8, 21.9], [1.24, 6.87, 23.53], [1.48, 9.64, 23.55], [0.01, 5.49, 23.77], [2.72, 8.3, 23.85], [4.2, 9.38, 24.15], [3.93, 6.57, 24.12], [0.19, 8.08, 44.43], [1.65, 9.89, 43.96], [4.4, 8.08, 44.04], [3.23, 8.08, 43.62], [1.43, 9.89, 41.56], [2.99, 8.08, 41.12], [0.31, 9.89, 41.07], [4.55, 6.27, 40.57], [2.61, 8.03, 38.69], [4.19, 9.93, 38.14], [1.51, 8.12, 38.14], [0.42, 8.2, 37.59], [3.85, 9.85, 35.72], [0.08, 8.12, 35.17], [2.76, 9.93, 35.17], [1.66, 6.39, 34.63], [5.1, 8.03, 32.75], [1.32, 9.93, 32.21], [4.0, 8.12, 32.21], [2.91, 8.2, 31.66], [0.96, 10.01, 29.76], [2.45, 8.16, 29.29], [5.18, 9.97, 29.33], [4.02, 6.38, 28.9], [2.45, 8.2, 26.03], [4.01, 9.96, 26.42], [1.27, 8.18, 26.44], [0.16, 8.15, 26.88], [0.19, 4.45, 44.43], [1.65, 6.27, 43.96], [4.4, 4.45, 44.04], [3.23, 4.45, 43.62], [1.43, 6.26, 41.56], [2.99, 4.45, 41.12], [0.31, 6.26, 41.07], [4.55, 2.64, 40.57], [2.61, 4.41, 38.69], [4.19, 6.31, 38.14], [1.51, 4.49, 38.14], [0.42, 4.57, 37.59], [3.85, 6.22, 35.72], [0.08, 4.49, 35.17], [2.76, 6.3, 35.17], [1.66, 2.76, 34.63], [5.1, 4.41, 32.75], [1.32, 6.31, 32.21], [4.0, 4.49, 32.21], [2.91, 4.57, 31.66], [0.96, 6.3, 29.75], [2.61, 4.49, 29.24], [5.17, 6.35, 29.33], [4.24, 2.73, 28.71], [2.57, 4.4, 26.77], [3.96, 6.39, 26.43], [1.47, 4.68, 26.32], [0.35, 4.93, 25.88], [0.19, 0.82, 44.43], [1.65, 2.64, 43.96], [4.4, 0.82, 44.04], [3.23, 0.82, 43.62], [1.43, 2.63, 41.56], [2.99, 0.82, 41.12], [0.31, 2.63, 41.07], [4.55, 9.9, 40.57], [2.61, 0.78, 38.69], [4.19, 2.68, 38.14], [1.51, 0.86, 38.14], [0.42, 0.94, 37.59], [3.85, 2.59, 35.72], [0.08, 0.86, 35.17], [2.76, 2.67, 35.17], [1.66, 10.02, 34.63], [5.1, 0.78, 32.75], [1.32, 2.68, 32.21], [4.0, 0.86, 32.21], [2.91, 0.94, 31.66], [1.08, 2.71, 29.8], [2.62, 0.94, 29.26], [5.33, 2.72, 29.26], [4.03, 9.94, 28.89], [2.57, 1.01, 26.84], [4.35, 2.71, 26.16], [1.48, 0.79, 26.36], [0.35, 0.6, 25.9]], "largest_force_eV_per_A": 0.066}, "run_times": ["structure search with the learned potential PET-MAD and D3 (184 atoms): 616 s on 16 vCPUs (AMD EPYC).", "r²SCAN+rVV10 potentials and edges of a bulk crystal in our DFT code, 2 runs (4 to 20 atoms): 5 to 10 s each on 16 vCPUs (AMD EPYC).", "HSE06 band edges of a bulk crystal in our DFT code (20 atoms): 12 s on 60 vCPUs (AMD EPYC).", "HSE06 band edges of a bulk crystal in our DFT code (4 atoms): 8 s on 16 vCPUs (Intel Xeon).", "r²SCAN+rVV10 relaxation of a slab in our DFT code, 5 runs (84 to 184 atoms): 88 to 1,466 s each on 16 vCPUs (AMD EPYC, Intel Xeon).", "r²SCAN+rVV10 single point of a slab in our DFT code, 5 runs (84 to 184 atoms): 30 to 202 s each on 16 vCPUs (AMD EPYC, Intel Xeon)."]}